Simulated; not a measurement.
{"material": "P6₃/mmc Ho(10-10) on P-4m2 AlInP₂(100) [zincblende (110)]", "family": "metals on semiconductors and insulators", "design": {"substrate": "AlInP2", "film": "Ho", "fit": 1}, "method": "One abrupt interface between two stoichiometric slabs in vacuum, at 0 K, with the film strained to the substrate. Indices are on the axes of each space group's standard setting. Each crystal was relaxed beforehand in r²SCAN+rVV10 in VASP. The learned potential PET-MAD ranked its faces and endings, and with D3 chose the arrangement, and but for magnetic metals and some other magnets set the film's thinning and inner displacements and each slab's far face, which DFT holds as they are. r²SCAN+rVV10 in our DFT code (PAW, 480 eV, dipole correction) relaxed up to 6 Å on each side of the interface, and the same atoms of each slab alone, for up to three pairs of endings. The values are those of the pair with the highest work of separation less the cost of its two cuts, which is the potential's less what the bare slabs gain in DFT. Band edges are those of the unstrained bulk crystals in HSE06, plus any spin–orbit shift from r²SCAN in VASP, lined up by the atoms' potentials in each slab's middle, and followed to the interface along any field there.", "check_against_measurements": {"summary": "The barriers were compared with published measurements on 249 pairs, whatever face was measured and with a pair's two barriers related by its measured gap, and were 0.45 eV off for electrons and 0.53 for holes (root mean square), with the largest misses on wide gaps. Their differences between two substrates under one metal beat predicting none, though for electrons only narrowly without the gaps of over 5 eV, but those between two metals on one substrate didn't: they were 0.44 eV off against 0.38, though 70% of those measured at 0.2 eV or more had the right sign. The works were compared with those of 62 pairs, mostly from liquid drops on ceramics or glass and then raised by 28% (the median by which the solid metals' calculated surface energies exceed their liquids' measured surface tensions), and were 0.76 J/m² too high on average, most of all on nitrides, SiC and diamond, and their differences were worse than predicting none (1.04 against 0.54 J/m²). The dipole is unchecked. Where two metals' barriers were calculated to differ by 0.65 eV or more, the measured difference was typically a third of that, so a ranking of metals is the calculation's, and may not hold in real contacts. The 25 electron barriers that were calculated at 0.6 eV or less, with 1.5 eV or more for holes, were 0.5 eV too low on average. About a fifth of the library was added after this comparison: most of its magnets, ordered alloys and semimetals, every crystal of over 24 atoms, and those with Pr, Nd or a noble gas. Eleven electron barriers with those metals, seven of them Cr's, were then 0.77 eV off, or 0.43 without Cr on BN, which was 2.2 eV too low. Three more were stopped unfinished.", "properties": {"electron barrier": {"bar": "missed, with an error in a change of substrate of 0.63 eV, against a bar of 0.40 and 1.31 for predicting no change", "least_change_taken_as_resolved": "0.65 eV"}, "hole barrier": {"bar": "missed, with an error in a change of substrate of 0.80 eV, against a bar of 0.40 and 1.71 for predicting no change", "least_change_taken_as_resolved": "0.8 eV"}}, "failed": {"a barrier's change between two metals on one substrate": "an error of 0.44 eV, against a bar of 0.40 and 0.38 for predicting no change", "work of separation": "an error in a change of 1.04 J/m², against a bar of 0.45 and 0.54 for predicting no change"}}, "known_limit": "Against measurements of liquid metals on crystals with a gap, this method's works of separation did worse than predicting no change. They are those of ideal, clean faces, and can be many times the measured ones, above all on diamond, SiC and nitrides. Where our DFT code holds a lanthanide's 4f shell in the core, it uses pslibrary's PAW files with an added f projector. That projector was set by agreement with VASP, so a repeat in VASP isn't wholly independent.", "warnings": ["Under this face, AlInP₂'s ordered cell has planes with unlike shares of In and Al, where a random alloy's are alike. So its bare levels and the values belong to this ordering and ending, and needn't be the alloy's.", "The 4f electrons of Ho are held in the core, as for a trivalent atom, by pslibrary's PAW files with an added f projector that was set by agreement with VASP.", "AlInP₂ is a small ordered cell, which stands for a crystal whose mixed atoms are usually disordered. Its gap and band edges may differ from a random one's by a few tenths of an eV.", "Nothing tests how far the two crystals would react in time, or whether this interface could be grown. Other faces, endings or oxygen contents can give very different values."], "caution": "Some of these results are doubtful; see the notes after them.", "substrate": {"formula": "AlInP2", "space_group": "P-4m2", "lattice_lengths_A": [4.0, 4.0, 5.688], "face": "(100)", "cells_in_the_ending": 1, "outer_planes_before_relaxing": "InP, AlP at 2.0 Å", "on_the_relaxed_bare_face": "each element's outermost atom lies at a depth of 0.0 Å for P, 0.6 Å for In and 2.1 Å for Al", "hse06_gap_eV": 2.19, "r2scan_rvv10_gap_without_spin_orbit_coupling_eV": 1.84, "spin_orbit_coupling_included": true, "bare_ionisation_energy_eV": 5.78, "bare_electron_affinity_eV": 3.59}, "film": {"formula": "Ho", "space_group": "P6_3/mmc", "lattice_lengths_A": [3.595, 3.595, 5.544], "face": "(10-10)", "cells_in_the_ending": 1, "outer_planes_before_relaxing": "Ho, Ho at 1.0 Å", "note": "The lattice lengths are the unstrained crystal's, and the bare levels the strained film's.", "bare_work_function_eV": 3.53}, "fit": "8 cells of Ho(10-10) on 7 of AlInP₂(100), with [1-21-1] along [012], in 159.2 Å² and 204 atoms; the film is strained by +0.5% and −0.6% in the plane and +0.0% along its normal", "values": {"electron_barrier_eV": 1.01, "hole_barrier_eV": 1.17, "work_of_separation_J_per_m2": 2.4, "shortest_distance_across_A": 2.6, "interface_dipole_eV": -1.08}, "standard_errors": {"work_of_separation_J_per_m2": 0.02, "electron_barrier_eV": 0.09, "hole_barrier_eV": 0.09, "interface_dipole_eV": 0.01, "shortest_distance_across_A": 0.03}, "definitions": {"electron_barrier_eV": "The substrate's conduction edge less the Fermi level.", "hole_barrier_eV": "The Fermi level less the substrate's valence edge.", "work_of_separation_J_per_m2": "The energy to part the interface into two relaxed slabs, with the film still strained.", "shortest_distance_across_A": "The shortest distance between an atom of the substrate and one of the film.", "interface_dipole_eV": "How far joining raises the film's levels against the substrate's, from where a common vacuum level puts them.", "standard_errors": "Rough allowances for tied endings, a field in a slab, charge in r²SCAN's bands or a semimetal's gap on the k-mesh. They aren't statistical, and leave out the method's own error."}, "search": ["the learned potential PET-MAD, with D3's dispersion, relaxed 32 placings of 2 pairs of endings, and has a work of separation of 2.37 J/m² for this one", "AlInP₂ ends, before relaxing and in one cell of its face, in InP, AlP at 2.0 Å", "Ho ends, before relaxing and in one cell of its face, in Ho, Ho at 1.0 Å", "AlInP₂'s indices are on its ordered cell's axes, and its (100) is the (110) face of its parent zincblende", "the potential has no spin, and was given Y in place of Ho"], "other_endings": ["in the same DFT with AlInP₂ ending in AlP, InP at 2.0 Å, which ranks 0.03 J/m² behind: electron barrier 0.82 eV, hole barrier 1.36 eV, dipole −1.05 eV and work of separation 2.36 J/m², with a bare ionisation energy of 5.94 eV for AlInP₂ and Ho–P nearest across (its joined cell's furthest atom, of Ho, moved 3.14 Å; less sure, for a rearranged joined cell, the start of a reaction or of mixing and a slab that may have changed form)", "another pair of endings ties with the first, in this ranking or in the potential's alone, so its values could have come first"], "bonding": "shortest distance across 2.60 Å (Ho–P, the film's atom first); contacts within 1.17 times their covalent radii and 0.7 Å of both atoms' shortest: Ho–P 15.7 per nm² at 2.60–3.41 Å, Ho–In 14.4 per nm² at 2.95–3.67 Å", "structure": {"cell_A": [[4.0, 11.376, 0.0], [-11.999, 5.688, 0.0], [0.0, 0.0, 44.8]], "symbols": "Al P In P Al P In P Al P In P Al P In P Al P In P Al P In P Al P In P Al P In P Al P In P Al P In P Al P In P Al P In P Al P In P Al P In P Al P In P Al P In P Al P In P Al P In P Al P In P Al P In P Al P In P Al P In P Al P In P Al P In P Al P In P Al P In P Al P In P Al P In P Al P In P Al P In P Al P In P Al P In P Al P In P Al P In P Al P In P Ho Ho Ho Ho Ho Ho Ho Ho Ho Ho Ho Ho Ho Ho Ho Ho Ho Ho Ho Ho Ho Ho Ho Ho Ho Ho Ho Ho Ho Ho Ho Ho Ho Ho Ho Ho Ho Ho Ho Ho Ho Ho Ho Ho Ho Ho Ho Ho Ho Ho Ho Ho Ho Ho Ho Ho Ho Ho Ho Ho Ho Ho Ho Ho", "substrate_atoms": 140, "positions_from_the_learned_potential_A": [[-6.0, 8.16, 7.74], [-8.0, 7.14, 7.06], [-8.0, 5.71, 9.19], [-6.0, 9.85, 9.36], [-6.0, 8.52, 11.33], [-8.0, 7.21, 11.28], [-8.0, 5.69, 13.3], [-6.0, 9.83, 13.3], [-6.0, 8.53, 15.3], [-8.0, 7.24, 15.3], [-8.0, 5.69, 17.3], [-6.0, 9.83, 17.3], [-6.0, 8.53, 19.3], [-8.0, 7.24, 19.3], [-7.96, 5.75, 21.35], [-6.01, 9.89, 21.23], [-6.08, 8.57, 23.16], [-8.01, 7.22, 23.41], [-5.23, 15.74, 24.91], [-6.1, 9.5, 25.38], [-6.0, 13.85, 7.74], [-8.0, 12.82, 7.06], [-8.0, 11.4, 9.19], [-6.0, 15.54, 9.36], [-6.0, 14.2, 11.33], [-8.0, 12.9, 11.28], [-8.0, 11.38, 13.3], [-6.0, 15.51, 13.3], [-6.0, 14.22, 15.3], [-8.0, 12.93, 15.3], [-8.0, 11.38, 17.3], [-6.0, 15.51, 17.3], [-6.0, 14.22, 19.3], [-8.0, 12.93, 19.3], [-8.06, 11.34, 21.23], [-5.98, 15.64, 21.14], [-5.86, 14.18, 22.94], [-7.93, 13.07, 23.05], [-7.42, 11.76, 25.07], [-5.93, 13.71, 26.42], [-2.0, 8.16, 7.74], [-4.0, 7.14, 7.06], [-4.0, 5.71, 9.19], [-2.0, 9.85, 9.36], [-2.0, 8.52, 11.33], [-4.0, 7.21, 11.28], [-4.0, 5.69, 13.3], [-2.0, 9.83, 13.3], [-2.0, 8.53, 15.3], [-4.0, 7.24, 15.3], [-4.0, 5.69, 17.3], [-2.0, 9.83, 17.3], [-2.0, 8.53, 19.3], [-4.0, 7.24, 19.3], [-4.0, 5.64, 21.26], [-1.91, 9.81, 21.29], [-1.87, 8.54, 23.27], [-3.98, 7.4, 23.08], [-4.66, 6.35, 25.21], [-1.82, 9.48, 25.43], [-2.0, 13.85, 7.74], [-4.0, 12.82, 7.06], [-4.0, 11.4, 9.19], [-6.0, 4.16, 9.36], [-2.0, 14.2, 11.33], [-4.0, 12.9, 11.28], [-4.0, 11.38, 13.3], [-6.0, 4.14, 13.3], [-2.0, 14.22, 15.3], [-4.0, 12.93, 15.3], [-4.0, 11.38, 17.3], [-6.0, 4.14, 17.3], [-2.0, 14.22, 19.3], [-4.0, 12.93, 19.3], [-3.93, 11.32, 21.26], [-6.02, 4.11, 21.32], [-2.06, 14.21, 23.33], [-3.97, 12.74, 23.33], [-3.98, 11.19, 25.44], [-6.41, 4.35, 25.19], [-10.0, 8.16, 7.74], [-0.0, 1.45, 7.06], [0.0, 0.02, 9.19], [-10.0, 9.85, 9.36], [-10.0, 8.52, 11.33], [0.0, 1.53, 11.28], [0.0, 0.0, 13.3], [-10.0, 9.83, 13.3], [-10.0, 8.53, 15.3], [-0.0, 1.55, 15.3], [0.0, 0.0, 17.3], [-10.0, 9.83, 17.3], [-10.0, 8.53, 19.3], [-0.0, 1.55, 19.3], [-0.05, 0.06, 21.38], [-10.03, 9.8, 21.37], [-10.03, 8.48, 23.39], [-0.13, 1.61, 23.47], [-11.18, 6.32, 25.69], [-10.11, 8.93, 25.84], [2.0, 8.16, 7.74], [-0.0, 7.14, 7.06], [0.0, 5.71, 9.19], [2.0, 9.85, 9.36], [2.0, 8.52, 11.33], [0.0, 7.21, 11.28], [-0.0, 5.69, 13.3], [2.0, 9.83, 13.3], [2.0, 8.53, 15.3], [-0.0, 7.24, 15.3], [-0.0, 5.69, 17.3], [2.0, 9.83, 17.3], [2.0, 8.53, 19.3], [-0.0, 7.24, 19.3], [-0.01, 5.68, 21.34], [1.99, 9.84, 21.33], [2.0, 8.59, 23.37], [0.08, 7.11, 23.46], [1.28, 6.05, 25.64], [2.08, 9.64, 25.49], [-2.0, 2.47, 7.74], [-0.0, 12.82, 7.06], [0.0, 11.4, 9.19], [-2.0, 4.16, 9.36], [-2.0, 2.83, 11.33], [0.0, 12.9, 11.28], [-0.0, 11.38, 13.3], [-2.0, 4.14, 13.3], [-2.0, 2.84, 15.3], [0.0, 12.93, 15.3], [-0.0, 11.38, 17.3], [-2.0, 4.14, 17.3], [-2.0, 2.84, 19.3], [0.0, 12.93, 19.3], [0.03, 11.43, 21.33], [-2.01, 4.11, 21.35], [-2.23, 2.94, 23.43], [-0.09, 12.85, 23.41], [0.09, 11.51, 25.61], [-2.87, 4.33, 25.33], [-4.22, 3.13, 37.74], [-1.72, 5.26, 36.61], [0.03, 12.73, 34.63], [-1.47, 3.49, 33.54], [-4.25, 3.17, 31.46], [-1.81, 5.18, 30.19], [0.09, 13.13, 28.38], [-0.9, 3.27, 26.69], [-10.22, 5.97, 37.74], [-7.72, 8.1, 36.61], [-5.97, 15.58, 34.63], [-7.47, 6.33, 33.54], [-10.21, 5.97, 31.5], [-7.59, 8.07, 30.19], [-6.05, 15.69, 28.29], [-7.66, 6.76, 26.18], [0.28, 10.95, 37.74], [-1.22, 1.7, 36.61], [0.53, 9.18, 34.63], [3.03, 11.31, 33.54], [0.21, 10.96, 31.17], [-1.18, 1.82, 30.42], [0.38, 8.82, 27.92], [2.59, 11.23, 27.63], [-5.72, 13.79, 37.74], [-7.22, 4.55, 36.61], [-5.47, 12.02, 34.63], [-2.97, 14.15, 33.54], [-5.72, 13.81, 31.42], [-7.24, 4.62, 30.21], [-5.46, 11.88, 28.39], [-3.23, 13.96, 27.04], [0.78, 7.39, 37.74], [3.28, 9.52, 36.61], [1.03, 5.62, 34.63], [-8.47, 13.44, 33.54], [0.74, 7.37, 31.46], [3.23, 9.49, 30.37], [0.97, 5.54, 28.54], [-8.53, 13.58, 27.23], [-5.22, 10.24, 37.74], [-2.72, 12.37, 36.61], [-4.97, 8.47, 34.63], [-2.47, 10.6, 33.54], [-5.16, 10.19, 31.37], [-2.78, 12.57, 30.43], [-4.81, 8.39, 27.85], [-2.14, 10.75, 27.82], [1.28, 3.84, 37.74], [-8.22, 11.66, 36.61], [-10.47, 7.75, 34.63], [-7.97, 9.88, 33.54], [1.33, 3.83, 31.47], [-8.22, 11.68, 30.44], [-10.41, 7.64, 28.43], [-8.1, 9.97, 27.37], [-4.72, 6.68, 37.74], [-2.22, 8.81, 36.61], [-4.47, 4.91, 34.63], [-1.97, 7.04, 33.54], [-4.72, 6.65, 31.37], [-2.24, 8.61, 30.3], [-4.53, 4.92, 27.86], [-1.7, 6.73, 26.11]], "relaxed_positions_A": [[-6.0, 8.16, 7.74], [-8.0, 7.14, 7.06], [-8.0, 5.71, 9.19], [-6.0, 9.85, 9.36], [-6.0, 8.52, 11.33], [-8.0, 7.21, 11.28], [-8.0, 5.69, 13.3], [-6.0, 9.83, 13.3], [-6.0, 8.53, 15.3], [-8.0, 7.24, 15.3], [-8.0, 5.69, 17.3], [-6.0, 9.83, 17.3], [-6.0, 8.53, 19.3], [-8.0, 7.24, 19.3], [-7.98, 5.79, 21.4], [-6.02, 9.91, 21.23], [-6.1, 8.59, 23.17], [-8.05, 7.24, 23.52], [-5.28, 15.94, 25.07], [-6.06, 9.54, 25.37], [-6.0, 13.85, 7.74], [-8.0, 12.82, 7.06], [-8.0, 11.4, 9.19], [-6.0, 15.54, 9.36], [-6.0, 14.2, 11.33], [-8.0, 12.9, 11.28], [-8.0, 11.38, 13.3], [-6.0, 15.51, 13.3], [-6.0, 14.22, 15.3], [-8.0, 12.93, 15.3], [-8.0, 11.38, 17.3], [-6.0, 15.51, 17.3], [-6.0, 14.22, 19.3], [-8.0, 12.93, 19.3], [-8.06, 11.36, 21.25], [-5.97, 15.64, 21.17], [-5.83, 14.28, 23.07], [-7.89, 13.14, 23.04], [-7.51, 11.76, 25.05], [-5.9, 13.66, 26.31], [-2.0, 8.16, 7.74], [-4.0, 7.14, 7.06], [-4.0, 5.71, 9.19], [-2.0, 9.85, 9.36], [-2.0, 8.52, 11.33], [-4.0, 7.21, 11.28], [-4.0, 5.69, 13.3], [-2.0, 9.83, 13.3], [-2.0, 8.53, 15.3], [-4.0, 7.24, 15.3], [-4.0, 5.69, 17.3], [-2.0, 9.83, 17.3], [-2.0, 8.53, 19.3], [-4.0, 7.24, 19.3], [-4.02, 5.64, 21.25], [-1.93, 9.76, 21.36], [-1.89, 8.47, 23.42], [-4.03, 7.43, 23.01], [-4.53, 6.3, 25.12], [-1.97, 9.1, 25.72], [-2.0, 13.85, 7.74], [-4.0, 12.82, 7.06], [-4.0, 11.4, 9.19], [-6.0, 4.16, 9.36], [-2.0, 14.2, 11.33], [-4.0, 12.9, 11.28], [-4.0, 11.38, 13.3], [-6.0, 4.14, 13.3], [-2.0, 14.22, 15.3], [-4.0, 12.93, 15.3], [-4.0, 11.38, 17.3], [-6.0, 4.14, 17.3], [-2.0, 14.22, 19.3], [-4.0, 12.93, 19.3], [-3.92, 11.33, 21.3], [-6.04, 4.12, 21.32], [-2.02, 14.21, 23.34], [-3.94, 12.79, 23.37], [-3.9, 11.14, 25.45], [-6.34, 4.35, 25.2], [-10.0, 8.16, 7.74], [-0.0, 1.45, 7.06], [0.0, 0.02, 9.19], [-10.0, 9.85, 9.36], [-10.0, 8.52, 11.33], [0.0, 1.53, 11.28], [0.0, 0.0, 13.3], [-10.0, 9.83, 13.3], [-10.0, 8.53, 15.3], [0.0, 1.55, 15.3], [0.0, 0.0, 17.3], [-10.0, 9.83, 17.3], [-10.0, 8.53, 19.3], [0.0, 1.55, 19.3], [-0.02, 0.06, 21.36], [-10.02, 9.77, 21.4], [-10.08, 8.51, 23.48], [-0.14, 1.62, 23.41], [-11.87, 5.89, 25.54], [-10.42, 9.21, 25.87], [2.0, 8.16, 7.74], [-0.0, 7.14, 7.06], [0.0, 5.71, 9.19], [2.0, 9.85, 9.36], [2.0, 8.52, 11.33], [0.0, 7.21, 11.28], [0.0, 5.69, 13.3], [2.0, 9.83, 13.3], [2.0, 8.53, 15.3], [0.0, 7.24, 15.3], [0.0, 5.69, 17.3], [2.0, 9.83, 17.3], [2.0, 8.53, 19.3], [0.0, 7.24, 19.3], [0.03, 5.69, 21.33], [2.0, 9.87, 21.3], [2.03, 8.64, 23.33], [0.15, 7.15, 23.4], [1.2, 6.22, 25.59], [2.09, 9.68, 25.49], [-2.0, 2.47, 7.74], [-0.0, 12.82, 7.06], [0.0, 11.4, 9.19], [-2.0, 4.16, 9.36], [-2.0, 2.83, 11.33], [0.0, 12.9, 11.28], [0.0, 11.38, 13.3], [-2.0, 4.14, 13.3], [-2.0, 2.84, 15.3], [0.0, 12.93, 15.3], [0.0, 11.38, 17.3], [-2.0, 4.14, 17.3], [-2.0, 2.84, 19.3], [0.0, 12.93, 19.3], [-0.01, 11.39, 21.33], [-2.0, 4.15, 21.31], [-2.22, 2.94, 23.35], [-0.06, 12.84, 23.41], [0.3, 11.79, 25.74], [-2.79, 4.34, 25.28], [-4.2, 3.07, 37.47], [-1.7, 5.2, 36.35], [0.05, 12.67, 34.37], [-1.45, 3.43, 33.28], [-4.25, 3.08, 31.35], [-1.87, 5.11, 30.06], [0.05, 13.19, 28.43], [-1.07, 3.02, 26.72], [-10.2, 5.91, 37.47], [-7.7, 8.04, 36.35], [-5.95, 15.52, 34.37], [-7.45, 6.27, 33.28], [-10.15, 5.94, 31.29], [-7.57, 7.96, 29.93], [-5.99, 15.55, 28.25], [-7.42, 6.72, 26.27], [0.3, 10.89, 37.47], [-1.2, 1.65, 36.35], [0.55, 9.12, 34.37], [3.05, 11.25, 33.28], [0.24, 10.89, 30.95], [-1.05, 1.85, 30.32], [0.36, 8.69, 27.7], [2.49, 11.15, 27.96], [-5.7, 13.74, 37.47], [-7.2, 4.49, 36.35], [-5.45, 11.96, 34.37], [-2.95, 14.09, 33.28], [-5.69, 13.73, 31.25], [-7.2, 4.52, 30.14], [-5.49, 11.84, 28.28], [-3.2, 13.85, 26.88], [0.8, 7.34, 37.47], [3.3, 9.47, 36.35], [1.05, 5.56, 34.37], [-8.45, 13.38, 33.28], [0.75, 7.3, 31.14], [3.38, 9.38, 30.36], [0.96, 5.32, 28.39], [-8.5, 13.57, 27.25], [-5.2, 10.18, 37.47], [-2.7, 12.31, 36.35], [-4.95, 8.41, 34.37], [-2.45, 10.54, 33.28], [-5.15, 10.11, 31.15], [-2.83, 12.56, 30.3], [-4.67, 8.42, 27.69], [-2.04, 10.78, 27.89], [1.3, 3.78, 37.47], [-8.2, 11.6, 36.35], [-10.45, 7.7, 34.37], [-7.95, 9.83, 33.28], [1.43, 3.76, 31.2], [-8.19, 11.64, 30.26], [-10.41, 7.44, 28.09], [-8.15, 9.94, 27.28], [-4.7, 6.63, 37.47], [-2.2, 8.76, 36.35], [-4.45, 4.85, 34.37], [-1.95, 6.98, 33.28], [-4.72, 6.58, 31.12], [-2.25, 8.52, 30.19], [-4.63, 4.85, 27.78], [-1.84, 6.51, 26.68]], "largest_force_eV_per_A": 0.051}, "notes_on_the_results": {"warnings": ["The joined cell has rearranged, moving an atom of P in AlInP₂ by 2.1 Å, and another search could end elsewhere."]}, "run_times": ["structure search with the learned potential PET-MAD and D3 (204 atoms): 1,547 s on 16 vCPUs (AMD EPYC).", "r²SCAN+rVV10 potentials and edges of a bulk crystal in our DFT code (4 atoms): 5 s on 16 vCPUs (AMD EPYC).", "HSE06 band edges of a bulk crystal in our DFT code (4 atoms): 7 s on 16 vCPUs (AMD EPYC).", "r²SCAN+rVV10 relaxation of a slab in our DFT code, 5 runs (64 to 204 atoms): 147 to 1,111 s each on 16 vCPUs (AMD EPYC, Intel Xeon).", "r²SCAN+rVV10 single point of a slab in our DFT code, 2 runs (204 atoms): 489 to 603 s each on 60 vCPUs (AMD EPYC).", "r²SCAN+rVV10 single point of a slab in our DFT code, 3 runs (64 to 140 atoms): 175 to 262 s each on 16 vCPUs (AMD EPYC)."]}